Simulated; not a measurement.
{"property": "binding of a point defect to a dislocation", "host": "Cu", "host_structure": "fcc", "dislocation": "1/2⟨110⟩ 60° dislocation", "burgers_vector": "1/2⟨110⟩, 2.52 Å long", "line": "⟨110⟩", "glide_plane": "{111}", "defect": "Zn in place of Cu", "series": ["Substitutes for Cu, and its vacancy, at the 1/2⟨110⟩ 60° dislocation in Cu, by defect", "Zn in place of Cu at the dislocations of Cu, by dislocation", "Substitutional Zn at the 1/2⟨110⟩ 60° dislocation in fcc elements, by host"], "definition": "The defect's energy in the perfect crystal less that at its best place found at the core, each over the same cell without it, so that a positive value means attraction. The defect is defined by the atoms added and removed, and may take any shape.", "cell": "A periodic cell of 630 atoms, 7.6 Å long along the line, has two straight dislocations of opposite sign. Each lies 22 Å from the nearest other, and the cell was strained to cancel its mean normal stresses across the line, which leaves shear stresses of up to 0.9 GPa. Like dislocations repeat every 38 Å on a glide plane, which makes a split or spread core narrower than a lone one. One dislocation takes the defect.", "method": "Plane-wave PAW DFT in our DFT code, at 0 K, with no vibrations or spin–orbit coupling. Every run has a cutoff of 330 eV (the middle of its fade, and below the program's default for many elements), with our DFT code's larger frozen core for Cu, and Gaussian smearing of 0.25 eV. PBEsol relaxed the structures, at its own lattice. The values in r²SCAN and RPBE are single points on those, scaled to each one's own volume. Each supercell's energy follows our DFT code's search for lower electronic states, magnetic ones included. The reference is a perfect supercell of 243 atoms with the same length along the line. Forces are under 0.02 eV/Å, with the atoms over 10 Å across the line from the defect held, on a 1×1×2 k-mesh that is shifted by a quarter step. Half-shifted meshes of 2×3×8 and 3×3×8 in the two cells, run from the same moments with no new search, change PBEsol's binding by -0.05 eV, which is added to each method's value. They also decide between places within 0.08 eV.", "search": "At the core the learned potential PET-MAD made 42 relaxations, from unlike sites and from random leaps. DFT relaxed 4 structures: the lowest of those and some sites picked for their strain or bonding. The perfect crystal was searched likewise, with 1 in DFT.", "known_errors": "This kind of calculation narrowly missed its check against measurements. r²SCAN gave 9 of 13 bindings within a factor of 1.5 (median error 18%), while H in Al, N in Fe, O in Ta and Ag in Al were 36 to 70% too weak. Differences between like cases had 13 of 16 signs right, but a median error of 53%, where 50% was allowed. That covers only the hosts Al, Fe, Ni, Cu, Ag, Ta and W. In a test with embedded-atom potentials, this cell bound a vacancy 15% more strongly in Al and 26% more strongly in Cu than a cell over twice as wide. In 5 DFT repeats, a line at least half as long again changed the binding by 0.015 eV (3%) on average. In 11 random cases, a search twice as wide and from another seed changed none by over 0.03 eV (3%). On nine bindings in Al, Cu, Mo and W, eight of them in smaller cells, r²SCAN in VASP differed by 0.012 eV (2%) on average, and by at most 0.035 eV (9%). On 27 in Al, Nb and Ta it differed by 0.029 eV (4%) on average, and most for Fe, whose moments differed too: by 0.12 eV (14%) in Ta, and by 0.23 eV in Nb, where our DFT code found no binding. In 58 tests of r²SCAN, PBEsol and RPBE on small cells, these settings gave forces within 0.5% of those at 600 eV with the default cores.", "binding_energy_eV": {"PBEsol": 0.09, "r²SCAN": 0.08, "RPBE": 0.06}, "agreement": "All find attraction. They span 0.03 eV, or 39% of their mean size.", "by_place": {"about": "PBEsol's binding at each unlike place that it relaxed, on the relaxations' mesh, plus the finer meshes' change of the best place's binding. So the other rows can be 0.1 eV off.", "columns": ["x from the core's middle (Å)", "y", "the clean site's volume (% over the crystal's)", "nearest atoms", "binding (eV)"], "rows": [[-3.2, 1.3, 5.9, "13 Cu at 2.46–2.99 Å", 0.09], [-0.9, 1.3, 4.6, "12 Cu at 2.46–2.69 Å", 0.08], [15.7, -0.4, -0.2, "12 Cu at 2.52–2.55 Å", 0.0, "between the dislocations"], [-3.4, -0.8, -2.9, "11 Cu at 2.42–2.58 Å", -0.04]]}, "structures_in_PBEsol": {"about": "Of the main states. Atoms are given in Å from the guest, with z along the line, and at the core y normal to {111}. The crystal's nearest neighbours are 2.52 Å apart. A Löwdin charge depends on its basis, and suits only a comparison of the two places.", "clean_core": {"atoms_unlike_the_crystal's_by_common_neighbour_analysis_in_2.52_ang_of_line": {"hcp": 6, "other": 5}}, "at_the_core": {"ang_from_the_core's_middle": 3.5, "side": "away from the extra half-plane (stretched)", "clean_site's_Voronoi_volume_percent_over_the_crystal's": 5.9, "nearest_atoms": "13 Cu at 2.46–2.99 Å", "ang_off_its_site": 0.01, "host_atoms_that_moved_over_0.3_bonds": 0, "Lowdin_charge_e": 0.78, "moment_added_to_the_cell_muB": 0.0, "atoms": ["Zn 0.00 0.00 0.00", "Cu -0.11 -2.14 1.22", "Cu -0.80 2.05 -1.19", "Cu -0.11 -2.14 -1.31", "Cu 1.50 2.03 0.10", "Cu 0.00 0.00 2.53", "Cu 0.00 0.00 -2.53", "Cu -0.80 2.05 1.35", "Cu 2.35 0.00 -1.26", "Cu 2.35 0.00 1.27", "Cu -2.36 0.06 -1.26", "Cu -2.36 0.06 1.27", "Cu 1.95 -2.11 -0.06", "Cu -2.17 -2.06 -0.04", "Cu 1.49 2.02 -2.42", "Cu 1.49 2.02 2.62", "Cu -3.07 2.12 0.07"]}, "in_the_perfect_crystal": {"nearest_atoms": "12 Cu at 2.53–2.54 Å", "ang_off_its_site": 0.0, "host_atoms_that_moved_over_0.3_bonds": 0, "Lowdin_charge_e": 0.79, "moment_added_to_the_cell_muB": 0.0, "atoms": ["Zn 0.00 0.00 0.00", "Cu 0.00 0.00 -2.53", "Cu 0.00 0.00 2.53", "Cu -0.73 2.07 1.27", "Cu 0.73 -2.07 -1.26", "Cu 1.46 2.07 0.00", "Cu -1.46 -2.07 0.00", "Cu -2.20 0.00 1.27", "Cu 0.73 -2.07 1.27", "Cu 2.20 0.00 -1.27", "Cu 2.20 0.00 1.27", "Cu -0.73 2.07 -1.27", "Cu -2.20 0.00 -1.27", "Cu -1.46 -2.06 -2.52", "Cu 1.46 2.06 2.52", "Cu -1.46 -2.06 2.52", "Cu 1.46 2.06 -2.52", "Cu 2.91 -2.06 0.00", "Cu -2.91 2.06 0.00"]}}, "run_times": ["PBEsol relaxation of the host alone in the dipole's cell, with a search for lower electronic states, in our DFT code (630 atoms): 127 s on one H100.", "a search of a defect's sites and shapes, with the learned potential PET-MAD, 2 runs (243 to 630 atoms): 66 to 90 s each on 16 vCPUs (Intel Xeon).", "PBEsol relaxation of the defect in the dipole's cell, with a search for lower electronic states, in our DFT code, 3 runs (630 atoms): 115 to 119 s each on one H200.", "PBEsol relaxation of the defect in the dipole's cell, with a search for lower electronic states, in our DFT code (630 atoms): 119 s on one H100.", "PBEsol single point of the host alone in the dipole's cell, on a finer mesh, in our DFT code (630 atoms): 132 s on one H100.", "PBEsol single point of the defect in the dipole's cell, on a finer mesh, in our DFT code (630 atoms): 99 s on one H200.", "PBEsol single point of the defect in the dipole's cell, on a finer mesh, in our DFT code (630 atoms): 128 s on one H100.", "r²SCAN single point of the defect in the dipole's cell, with a search for lower electronic states, in our DFT code (630 atoms): 170 s on one H200.", "r²SCAN single point of the host alone in the dipole's cell, with a search for lower electronic states, in our DFT code (630 atoms): 168 s on one H200.", "RPBE single point of the defect in the dipole's cell, with a search for lower electronic states, in our DFT code (630 atoms): 110 s on one H200.", "RPBE single point of the host alone in the dipole's cell, with a search for lower electronic states, in our DFT code (630 atoms): 108 s on one H200.", "PBEsol relaxation of the host alone in the perfect supercell, with a search for lower electronic states, in our DFT code (243 atoms): 452 s on 16 vCPUs (AMD EPYC).", "PBEsol relaxation of the defect in the perfect supercell, with a search for lower electronic states, in our DFT code (243 atoms): 786 s on 16 vCPUs (AMD EPYC).", "PBEsol single point of the host alone in the perfect supercell, on a finer mesh, in our DFT code (243 atoms): 25 s on one H100.", "PBEsol single point of the defect in the perfect supercell, on a finer mesh, in our DFT code (243 atoms): 23 s on one H100.", "r²SCAN single point of the defect in the perfect supercell, with a search for lower electronic states, in our DFT code (243 atoms): 1,160 s on 16 vCPUs (AMD EPYC).", "r²SCAN single point of the host alone in the perfect supercell, with a search for lower electronic states, in our DFT code (243 atoms): 711 s on 16 vCPUs (AMD EPYC).", "RPBE single point of the defect in the perfect supercell, with a search for lower electronic states, in our DFT code (243 atoms): 922 s on 16 vCPUs (AMD EPYC).", "RPBE single point of the host alone in the perfect supercell, with a search for lower electronic states, in our DFT code (243 atoms): 420 s on 16 vCPUs (AMD EPYC)."]}